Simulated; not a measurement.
{"material": "P-4m2 InGaP₂(100) [zincblende (110)] on I-42d AgAlS₂(101)", "family": "junctions of semiconductors and insulators", "design": {"substrate": "AgAlS2", "film": "InGaP2", "fit": 1}, "method": "One abrupt interface between two stoichiometric slabs in vacuum, at 0 K, with the film strained to the substrate. Indices are on the axes of each space group's standard setting. Each crystal was relaxed beforehand in r²SCAN+rVV10 in VASP. The learned potential PET-MAD ranked its faces and endings, and with D3 chose the arrangement, and but for magnetic metals and some other magnets set the film's thinning and inner displacements and each slab's far face, which DFT holds as they are. r²SCAN+rVV10 in our DFT code (PAW, 480 eV, dipole correction) relaxed up to 6 Å on each side of the interface, and the same atoms of each slab alone, for up to three pairs of endings. The values are those of the pair with the highest work of separation less the cost of its two cuts, which is the potential's less what the bare slabs gain in DFT. Band edges are those of the unstrained bulk crystals in HSE06, plus any spin–orbit shift from r²SCAN in VASP, lined up by the atoms' potentials in each slab's middle, and followed to the interface along any field there.", "check_against_measurements": {"summary": "The valence offsets were compared with published measurements on 103 pairs, whatever face was measured, and the conduction offsets on 40, many of them derived from measured gaps. They were 0.91 and 0.93 eV off (root mean square). Half of the valence offsets were within 0.38 eV, but 19 missed by over 1 eV, and the worst by 3.9 eV. Sorted afterwards, those with a face that is said to be made neutral by a partly filled plane, or with a warning of a field, did no better than predicting no change, and those with a gap of over 6 eV were about 1.2 eV off. The work and the dipole are unchecked. About a fifth of the library was added after this comparison: most of its magnets, ordered alloys and semimetals, every crystal of over 24 atoms, and those with Pr, Nd or a noble gas.", "properties": {"valence offset": {"bar": "missed, with a mean error in a change of 0.92 eV, against a bar of 0.35 and 1.76 for predicting no change", "least_change_taken_as_resolved": "0.95 eV"}, "conduction offset": {"bar": "missed, with a mean error in a change of 0.70 eV, against a bar of 0.35 and 1.42 for predicting no change", "least_change_taken_as_resolved": "0.95 eV"}}}, "known_limit": "Our DFT code often warns that a k-mesh, which is shifted off Γ, lacks the crystal's symmetry. For 107 bulk crystals with that warning, the HSE06 gaps were within 0.1 eV of VASP's. Its effect on the slabs is untested.", "warnings": ["Under this face, InGaP₂'s ordered cell has planes with unlike shares of In and Ga, where a random alloy's are alike. So its bare levels and the values belong to this ordering and ending, and needn't be the alloy's.", "InGaP₂ is a small ordered cell, which stands for a crystal whose mixed atoms are usually disordered. Its gap and band edges may differ from a random one's by a few tenths of an eV.", "Nothing tests how far the two crystals would react in time, or whether this interface could be grown. Other faces, endings or oxygen contents can give very different values."], "caution": "Some of these results are doubtful; see the notes after them.", "substrate": {"formula": "AgAlS2", "space_group": "I-42d", "lattice_lengths_A": [5.707, 5.707, 10.278], "face": "(101)", "cells_in_the_ending": 1, "outer_planes_before_relaxing": "Ag, S at 0.6 Å, Ag at 1.2 Å, S at 2.1 Å", "on_the_relaxed_bare_face": "each element's outermost atom lies at a depth of 0.0 Å for S, 0.4 Å for Ag and 2.0 Å for Al", "hse06_gap_eV": 3.19, "r2scan_rvv10_gap_without_spin_orbit_coupling_eV": 2.51, "spin_orbit_coupling_included": true, "bare_ionisation_energy_eV": 6.63, "bare_electron_affinity_eV": 3.44}, "film": {"formula": "InGaP2", "space_group": "P-4m2", "lattice_lengths_A": [3.985, 3.985, 5.709], "face": "(100)", "cells_in_the_ending": 1, "outer_planes_before_relaxing": "InP, GaP at 2.0 Å", "on_the_relaxed_bare_face": "each element's outermost atom lies at a depth of 0.0 Å for P, 0.6 Å for In and 2.1 Å for Ga", "note": "The lattice lengths are the unstrained crystal's, and the bare levels the strained film's.", "hse06_gap_eV": 1.78, "r2scan_rvv10_gap_without_spin_orbit_coupling_eV": 1.39, "spin_orbit_coupling_included": true, "bare_ionisation_energy_eV": 5.4, "bare_electron_affinity_eV": 3.62}, "fit": "3 cells of InGaP₂(100) on 2 of AgAlS₂(101), with [001] along [010], in 67.1 Å² and 136 atoms; the film is strained by +0.0% and −1.7% in the plane and +0.5% along its normal", "values": {"valence_offset_eV": 0.96, "conduction_offset_eV": -0.45, "work_of_separation_J_per_m2": 0.75, "shortest_distance_across_A": 2.4, "interface_dipole_eV": -0.28, "alignment": "straddling (type I), with the lower conduction edge in InGaP₂ and the higher valence edge in InGaP₂"}, "standard_errors": {}, "definitions": {"valence_offset_eV": "The film's valence edge less the substrate's.", "conduction_offset_eV": "The film's conduction edge less the substrate's.", "work_of_separation_J_per_m2": "The energy to part the interface into two relaxed slabs, with the film still strained.", "shortest_distance_across_A": "The shortest distance between an atom of the substrate and one of the film.", "interface_dipole_eV": "How far joining raises the film's levels against the substrate's, from where a common vacuum level puts them."}, "search": ["the learned potential PET-MAD, with D3's dispersion, relaxed 64 placings of 4 pairs of endings, and has a work of separation of 0.72 J/m² for this one", "AgAlS₂ ends, before relaxing and in one cell of its face, in Ag, S at 0.6 Å, Ag at 1.2 Å, S at 2.1 Å", "InGaP₂ ends, before relaxing and in one cell of its face, in InP, GaP at 2.0 Å", "InGaP₂'s indices are on its ordered cell's axes, and its (100) is the (110) face of its parent zincblende"], "other_endings": ["in the same DFT with AgAlS₂ ending in S, Al at 0.4 Å, S at 1.0 Å, Al at 1.7 Å, which ranks 0.09 J/m² behind: valence offset +1.07 eV, conduction offset −0.34 eV, dipole −0.51 eV and work of separation 0.65 J/m², with a bare ionisation energy of 6.98 eV for AgAlS₂ and P–S nearest across (its joined cell's furthest atom, of In, moved 0.45 Å)", "in the same DFT with InGaP₂ ending in GaP, InP at 2.0 Å, which ranks 0.11 J/m² behind: valence offset +1.15 eV, conduction offset −0.26 eV, dipole +0.25 eV and work of separation 0.64 J/m², with a bare ionisation energy of 5.74 eV for InGaP₂ and P–Ag nearest across (its joined cell's furthest atom, of Ag, moved 1.15 Å)"], "bonding": "shortest distance across 2.40 Å (P–Ag, the film's atom first); contacts within 1.17 times their covalent radii and 0.7 Å of both atoms' shortest: P–Ag 4.5 per nm² at 2.40–2.44 Å, In–S 3.0 per nm² at 2.59–2.64 Å", "structure": {"cell_A": [[5.708, 0.0, 0.0], [0.0, 11.756, 0.0], [0.0, 0.0, 57.6]], "symbols": "S Al S Al S Ag S Ag S Al S Al S Ag S Ag S Al S Al S Ag S Ag S Al S Al S Ag S Ag S Al S Al S Ag S Ag S Al S Al S Ag S Ag S Al S Al S Ag S Ag S Al S Al S Ag S Ag Ga P In P Ga P In P Ga P In P Ga P In P Ga P In P Ga P In P Ga P In P Ga P In P Ga P In P Ga P In P Ga P In P Ga P In P Ga P In P Ga P In P Ga P In P Ga P In P Ga P In P Ga P In P", "substrate_atoms": 64, "positions_from_the_learned_potential_A": [[4.21, 0.35, 7.3], [3.22, 1.97, 8.31], [4.09, 3.97, 8.1], [2.83, 5.67, 8.85], [1.32, 1.6, 9.37], [5.57, 3.59, 10.11], [1.69, 5.25, 10.78], [2.86, 1.19, 11.36], [4.28, 3.14, 12.25], [2.85, 4.83, 12.65], [1.18, 0.77, 13.27], [0.0, 2.58, 13.9], [1.43, 4.28, 14.3], [2.85, 0.34, 15.14], [4.53, 2.15, 15.77], [2.85, 3.97, 16.39], [1.43, 0.03, 17.23], [0.0, 1.72, 17.64], [1.18, 3.54, 18.26], [0.0, 5.35, 18.89], [4.28, 1.17, 19.29], [2.85, 3.11, 20.13], [4.53, 4.92, 20.76], [5.67, 0.85, 21.44], [1.57, 2.73, 22.28], [0.11, 4.45, 22.53], [4.14, 0.25, 23.38], [3.1, 2.15, 23.88], [4.55, 3.83, 24.24], [0.83, 11.6, 25.94], [2.41, 1.98, 25.99], [0.89, 3.89, 25.89], [1.36, 6.23, 7.3], [0.36, 7.85, 8.31], [1.23, 9.85, 8.1], [5.68, 11.55, 8.85], [4.17, 7.48, 9.37], [2.72, 9.46, 10.11], [4.54, 11.13, 10.78], [0.01, 7.07, 11.36], [1.43, 9.01, 12.25], [0.0, 10.71, 12.65], [4.03, 6.64, 13.27], [2.85, 8.46, 13.9], [4.28, 10.15, 14.3], [0.0, 6.21, 15.14], [1.68, 8.03, 15.77], [5.71, 9.85, 16.39], [4.28, 5.91, 17.23], [2.85, 7.6, 17.64], [4.03, 9.42, 18.26], [2.85, 11.23, 18.89], [1.43, 7.05, 19.29], [0.0, 8.99, 20.13], [1.68, 10.8, 20.76], [2.75, 6.65, 21.43], [4.16, 8.64, 22.14], [2.81, 10.37, 22.64], [1.01, 6.38, 23.3], [5.42, 8.17, 23.92], [1.19, 9.89, 24.21], [2.98, 5.68, 24.55], [3.98, 7.7, 25.61], [1.9, 8.81, 26.48], [1.58, 0.71, 49.6], [2.64, 10.5, 50.3], [4.05, 10.5, 48.16], [5.62, 0.71, 47.97], [1.24, 0.71, 45.99], [2.57, 10.5, 46.06], [4.07, 10.5, 44.03], [5.64, 0.71, 44.03], [1.22, 0.7, 42.03], [2.54, 10.49, 42.03], [4.07, 10.5, 40.03], [5.64, 0.71, 40.02], [1.22, 0.7, 38.02], [2.54, 10.49, 38.02], [4.07, 10.5, 36.02], [5.64, 0.71, 36.02], [1.22, 0.7, 34.02], [2.54, 10.49, 34.02], [4.11, 10.53, 32.07], [5.64, 0.74, 32.04], [1.16, 0.73, 30.0], [2.49, 10.51, 30.12], [4.27, 10.44, 28.43], [5.57, 0.7, 28.01], [1.58, 4.62, 49.6], [2.64, 2.66, 50.3], [4.05, 2.67, 48.16], [5.62, 4.63, 47.97], [1.24, 4.63, 45.99], [2.57, 2.67, 46.06], [4.07, 2.67, 44.03], [5.64, 4.63, 44.03], [1.22, 4.62, 42.03], [2.54, 2.65, 42.03], [4.07, 2.67, 40.03], [5.64, 4.63, 40.02], [1.22, 4.62, 38.02], [2.54, 2.65, 38.02], [4.07, 2.67, 36.02], [5.64, 4.63, 36.02], [1.22, 4.62, 34.02], [2.54, 2.65, 34.02], [4.03, 2.68, 31.97], [5.65, 4.62, 32.01], [1.15, 4.61, 29.94], [2.48, 2.66, 29.95], [4.0, 2.64, 27.93], [5.58, 4.61, 27.96], [1.58, 8.54, 49.6], [2.64, 6.58, 50.3], [4.05, 6.58, 48.16], [5.62, 8.54, 47.97], [1.24, 8.54, 45.99], [2.57, 6.58, 46.06], [4.07, 6.58, 44.03], [5.64, 8.55, 44.03], [1.22, 8.53, 42.03], [2.54, 6.57, 42.03], [4.07, 6.58, 40.03], [5.64, 8.55, 40.02], [1.22, 8.53, 38.02], [2.54, 6.57, 38.02], [4.07, 6.58, 36.02], [5.64, 8.55, 36.02], [1.22, 8.53, 34.02], [2.54, 6.57, 34.02], [4.03, 6.53, 31.98], [5.6, 8.51, 32.09], [1.27, 8.51, 30.22], [2.57, 6.57, 29.9], [4.34, 6.72, 28.03], [0.21, 8.61, 28.18]], "relaxed_positions_A": [[4.21, 0.35, 7.3], [3.22, 1.97, 8.31], [4.09, 3.97, 8.1], [2.83, 5.67, 8.85], [1.32, 1.6, 9.37], [5.57, 3.59, 10.11], [1.69, 5.25, 10.78], [2.86, 1.19, 11.36], [4.28, 3.14, 12.25], [2.85, 4.83, 12.65], [1.18, 0.77, 13.27], [0.0, 2.58, 13.9], [1.43, 4.28, 14.3], [2.85, 0.34, 15.14], [4.53, 2.15, 15.77], [2.85, 3.97, 16.39], [1.43, 0.03, 17.23], [0.0, 1.72, 17.64], [1.18, 3.54, 18.26], [0.0, 5.35, 18.89], [4.28, 1.17, 19.29], [2.85, 3.11, 20.13], [4.53, 4.92, 20.76], [5.67, 0.84, 21.44], [1.56, 2.73, 22.27], [0.11, 4.45, 22.54], [4.14, 0.25, 23.38], [3.09, 2.16, 23.88], [4.56, 3.83, 24.25], [0.88, 11.6, 25.95], [2.41, 1.98, 25.99], [0.91, 3.93, 25.9], [1.36, 6.23, 7.3], [0.36, 7.85, 8.31], [1.23, 9.85, 8.1], [5.68, 11.55, 8.85], [4.17, 7.48, 9.37], [2.72, 9.46, 10.11], [4.54, 11.13, 10.78], [0.01, 7.07, 11.36], [1.43, 9.01, 12.25], [0.0, 10.71, 12.65], [4.03, 6.64, 13.27], [2.85, 8.46, 13.9], [4.28, 10.15, 14.3], [0.0, 6.21, 15.14], [1.68, 8.03, 15.77], [5.71, 9.85, 16.39], [4.28, 5.91, 17.23], [2.85, 7.6, 17.64], [4.03, 9.42, 18.26], [2.85, 11.23, 18.89], [1.43, 7.05, 19.29], [0.0, 8.99, 20.13], [1.68, 10.8, 20.76], [2.74, 6.65, 21.44], [4.16, 8.64, 22.14], [2.81, 10.37, 22.65], [1.0, 6.37, 23.31], [5.42, 8.17, 23.93], [1.2, 9.88, 24.2], [2.98, 5.67, 24.55], [3.98, 7.7, 25.62], [1.9, 8.81, 26.48], [1.58, 0.71, 49.62], [2.64, 10.51, 50.32], [4.05, 10.51, 48.18], [5.62, 0.71, 47.99], [1.23, 0.71, 46.01], [2.56, 10.51, 46.08], [4.06, 10.51, 44.05], [5.63, 0.71, 44.05], [1.22, 0.7, 42.05], [2.53, 10.5, 42.05], [4.06, 10.51, 40.05], [5.63, 0.71, 40.05], [1.22, 0.7, 38.04], [2.53, 10.5, 38.04], [4.06, 10.51, 36.04], [5.63, 0.71, 36.04], [1.22, 0.7, 34.04], [2.53, 10.5, 34.04], [4.1, 10.53, 32.08], [5.63, 0.74, 32.05], [1.14, 0.72, 30.0], [2.48, 10.51, 30.14], [4.26, 10.42, 28.43], [5.57, 0.67, 28.01], [1.58, 4.63, 49.62], [2.64, 2.67, 50.32], [4.05, 2.67, 48.18], [5.62, 4.63, 47.99], [1.23, 4.63, 46.01], [2.56, 2.67, 46.08], [4.06, 2.67, 44.05], [5.63, 4.63, 44.05], [1.22, 4.62, 42.05], [2.53, 2.66, 42.05], [4.06, 2.67, 40.05], [5.63, 4.63, 40.05], [1.22, 4.62, 38.04], [2.53, 2.66, 38.04], [4.06, 2.67, 36.04], [5.63, 4.63, 36.04], [1.22, 4.62, 34.04], [2.53, 2.66, 34.04], [4.02, 2.68, 31.98], [5.65, 4.61, 32.02], [1.15, 4.61, 29.96], [2.48, 2.66, 29.95], [4.0, 2.62, 27.93], [5.58, 4.6, 27.96], [1.58, 8.55, 49.62], [2.64, 6.59, 50.32], [4.05, 6.59, 48.18], [5.62, 8.55, 47.99], [1.23, 8.55, 46.01], [2.56, 6.59, 46.08], [4.06, 6.59, 44.05], [5.63, 8.55, 44.05], [1.22, 8.54, 42.05], [2.53, 6.58, 42.05], [4.06, 6.59, 40.05], [5.63, 8.55, 40.05], [1.22, 8.54, 38.04], [2.53, 6.58, 38.04], [4.06, 6.59, 36.04], [5.63, 8.55, 36.04], [1.22, 8.54, 34.04], [2.53, 6.58, 34.04], [4.03, 6.53, 32.0], [5.59, 8.51, 32.11], [1.27, 8.5, 30.23], [2.57, 6.56, 29.92], [4.33, 6.71, 28.04], [0.21, 8.6, 28.2]], "largest_force_eV_per_A": 0.017}, "notes_on_the_results": {"warnings": ["The joined cell has rearranged, moving an atom of Ag in AgAlS₂ by 1.2 Å, and another search could end elsewhere."]}, "run_times": ["structure search with the learned potential PET-MAD and D3 (136 atoms): 412 s on 16 vCPUs (AMD EPYC).", "r²SCAN+rVV10 potentials and edges of a bulk crystal in our DFT code, 2 runs (4 to 8 atoms): 5 s each on 16 vCPUs (AMD EPYC).", "HSE06 band edges of a bulk crystal in our DFT code, 2 runs (4 to 8 atoms): 8 to 9 s each on 16 vCPUs (AMD EPYC).", "r²SCAN+rVV10 relaxation of a slab in our DFT code, 7 runs (64 to 136 atoms): 69 to 276 s each on 16 vCPUs (Intel Xeon).", "r²SCAN+rVV10 single point of a slab in our DFT code, 7 runs (64 to 136 atoms): 27 to 184 s each on 16 vCPUs (Intel Xeon)."]}